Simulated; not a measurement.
{"material": "amorphous Si₇₉Al₂₁ oxynitride with 14% N", "family": "silicate, aluminate and oxynitride glasses", "design": {"Al": 21, "Mg": 0, "Sr": 0, "La": 0, "Y": 0, "Sc": 0, "Ta": 0, "Ti": 0, "nitrogen": 14}, "nominal_atomic_percent": {"Si": 28.51, "Al": 7.58, "O": 54.97, "N": 8.95}, "method": "One small cell of this glass, which a learned potential quenched from the melt. r²SCAN in the DFT code relaxed the atoms without spin, in a cell whose volume the potential had set, and HSE06 was run on the result. A gap lies between a cell's highest filled and lowest empty levels at Γ, so tail and defect states count. The formation energy is from the elements' crystals and O₂ and N₂ molecules, with no correction. The quench is many orders of magnitude faster than any real melt's, and the glass has no hydrogen or pores, so a deposited film may be denser or lighter. This composition may crystallise, unmix or lose nitrogen when it is really melted.", "check_against_measurements": "None of these values has been checked against measurements.", "atoms_in_the_cell": {"Al": 5, "N": 7, "O": 43, "Si": 23}, "shows_crystalline_order": false, "formation_energy_ev_per_atom": -2.624, "r2scan_gap_ev": 4.217, "hse06_gap_ev": 5.222, "relaxation": {"converged": true, "steps": 6, "energy_change_ev": -0.09, "largest_force_left_ev_per_angstrom": 0.03}, "structure_from_the_learned_potential": {"cubic_cell_side_angstrom": 10.241, "positions_angstrom": {"Al": [[4.154, 5.296, 6.638], [4.321, 8.819, 9.968], [1.852, 3.717, 8.522], [4.297, 0.935, 2.133], [6.638, 5.979, 8.075]], "N": [[2.126, 5.43, 9.221], [5.564, 2.186, 1.816], [4.928, 3.882, 5.676], [1.384, 0.327, 7.525], [3.701, 6.446, 5.249], [7.701, 6.021, 9.563], [7.519, 0.795, 0.233]], "O": [[3.402, 9.051, 6.239], [9.323, 1.192, 6.218], [10.147, 6.886, 0.008], [2.735, 1.557, 1.925], [0.198, 3.654, 3.358], [0.672, 5.131, 5.407], [3.713, 1.425, 6.442], [7.016, 4.524, 7.228], [5.919, 9.123, 9.562], [9.266, 4.521, 1.117], [1.576, 8.132, 8.847], [7.432, 2.804, 5.331], [4.91, 9.82, 3.599], [1.395, 0.095, 0.17], [2.652, 8.594, 3.782], [2.382, 3.129, 4.815], [7.168, 1.497, 7.726], [1.234, 7.66, 5.763], [7.184, 0.136, 2.771], [6.677, 7.188, 6.812], [3.993, 9.465, 1.413], [2.269, 5.333, 3.306], [6.878, 8.136, 4.325], [6.704, 4.586, 1.379], [8.987, 6.998, 5.471], [3.04, 3.942, 7.203], [8.283, 2.438, 2.367], [4.323, 4.488, 0.385], [6.884, 0.275, 5.407], [8.486, 8.699, 9.013], [0.084, 6.291, 7.685], [7.891, 8.258, 1.008], [6.943, 5.468, 4.79], [4.774, 5.75, 8.274], [4.408, 7.095, 2.735], [2.26, 2.489, 9.683], [0.628, 3.028, 7.485], [0.314, 2.204, 1.217], [4.684, 4.554, 3.018], [3.894, 7.192, 10.221], [9.5, 1.315, 8.825], [3.408, 9.874, 8.723], [7.768, 3.296, 9.589]], "Si": [[3.965, 8.622, 2.853], [0.955, 6.635, 9.029], [1.384, 4.295, 4.218], [7.362, 6.952, 5.37], [7.972, 1.766, 9.135], [6.552, 9.692, 4.078], [6.59, 4.141, 5.724], [3.038, 0.121, 7.073], [7.708, 1.449, 6.178], [7.143, 1.457, 1.791], [3.56, 2.972, 5.944], [0.144, 6.501, 6.077], [3.764, 5.702, 9.674], [7.4, 9.37, 10.097], [7.867, 4.631, 0.273], [1.712, 1.648, 0.686], [2.753, 7.89, 5.292], [8.617, 7.37, 10.027], [0.118, 1.515, 7.453], [3.827, 5.797, 3.606], [1.681, 9.708, 8.982], [9.644, 3.229, 2.033], [5.265, 3.919, 1.634]]}}, "structure_relaxed_by_dft": {"cubic_cell_side_angstrom": 10.241, "positions_angstrom": {"Al": [[4.17, 5.316, 6.643], [4.315, 8.811, 9.954], [1.835, 3.716, 8.482], [4.295, 0.945, 2.097], [6.668, 5.959, 8.069]], "N": [[2.121, 5.422, 9.217], [5.578, 2.188, 1.815], [4.94, 3.888, 5.695], [1.367, 0.324, 7.539], [3.711, 6.463, 5.249], [7.694, 6.015, 9.573], [7.549, 0.778, 0.248]], "O": [[3.405, 9.067, 6.232], [9.303, 1.174, 6.21], [10.139, 6.884, 0.015], [2.743, 1.591, 1.891], [0.211, 3.665, 3.358], [0.693, 5.146, 5.411], [3.677, 1.443, 6.449], [7.056, 4.517, 7.209], [5.922, 9.118, 9.613], [9.267, 4.541, 1.12], [1.555, 8.131, 8.856], [7.406, 2.766, 5.315], [4.928, 9.804, 3.584], [1.377, 0.103, 0.177], [2.655, 8.586, 3.783], [2.393, 3.146, 4.802], [7.172, 1.504, 7.734], [1.244, 7.674, 5.798], [7.208, 0.156, 2.794], [6.668, 7.157, 6.796], [3.982, 9.463, 1.416], [2.278, 5.345, 3.295], [6.889, 8.116, 4.306], [6.706, 4.6, 1.401], [8.988, 6.993, 5.478], [3.03, 3.977, 7.186], [8.287, 2.468, 2.371], [4.32, 4.496, 0.404], [6.872, 0.235, 5.437], [8.456, 8.676, 9.018], [0.074, 6.293, 7.691], [7.892, 8.231, 1.023], [6.967, 5.449, 4.776], [4.783, 5.745, 8.286], [4.412, 7.084, 2.721], [2.254, 2.487, 9.644], [0.634, 3.012, 7.429], [0.307, 2.25, 1.169], [4.679, 4.55, 3.028], [3.883, 7.191, 10.222], [9.504, 1.34, 8.815], [3.384, 9.856, 8.723], [7.755, 3.269, 9.637]], "Si": [[3.968, 8.611, 2.851], [0.944, 6.629, 9.036], [1.394, 4.319, 4.216], [7.366, 6.931, 5.362], [7.975, 1.758, 9.144], [6.569, 9.673, 4.082], [6.612, 4.127, 5.715], [3.013, 0.128, 7.086], [7.694, 1.431, 6.181], [7.17, 1.461, 1.797], [3.552, 2.998, 5.948], [0.151, 6.508, 6.083], [3.757, 5.696, 9.675], [7.412, 9.354, 10.132], [7.868, 4.627, 0.281], [1.702, 1.667, 0.66], [2.749, 7.896, 5.292], [8.609, 7.358, 10.039], [0.1, 1.511, 7.429], [3.827, 5.801, 3.613], [1.652, 9.708, 8.989], [9.655, 3.255, 2.031], [5.271, 3.93, 1.645]]}}, "run_times": ["a learned potential's quench at 7 K/ps in LAMMPS, 4 melts to a run, 4 runs (399 atoms): 4,101 to 4,841 s each on 4 vCPUs (AMD EPYC).", "a learned potential's quench of 6 small cells in LAMMPS (83 atoms): 372 s on 4 vCPUs (AMD EPYC).", "r²SCAN relaxation, 6 runs (78 to 83 atoms): 25 to 75 s each on 16 vCPUs (AMD EPYC, Intel Xeon).", "r²SCAN single point, 6 runs (78 to 83 atoms): 6 to 17 s each on 16 vCPUs (AMD EPYC, Intel Xeon).", "HSE06 single point, 6 runs (78 to 83 atoms): 13 to 30 s each on 16 vCPUs (AMD EPYC, Intel Xeon)."]}